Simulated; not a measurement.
{"formula": "Sr3NiGa3", "space_group": "C2/m", "property": "Bader charges", "method": {"name": "r²SCAN, with Bader's analysis of the density", "program": "our DFT code", "known_error": "In our tests on over 100 crystals, our DFT code's and VASP's mean charges of an element differed by 0.01 e in the median, and by about 0.3 e at most, in perchlorates, where our DFT code's match a calculation with all the electrons."}, "notes": ["Sites are numbered by element in the order of the structure's list, and are given only where an element's atoms differ by 0.05 e or more.", "A Bader charge is not an oxidation state: in a salt it's usually smaller, and in an alloy it also counts how the atoms share the space.", "Our own script averages the atoms' charges, and gives any maximum of the density on a bond between two like atoms of a non-metal or metalloid to those atoms.", "Electrons between the atoms, as in an electride, count as an atom's unless the density has a maximum there."], "caution": "The crystal's structure or ground state is in some doubt; see the notes after the results.", "values": {"mean_charges_e": {"Sr": 1.28, "Ni": -0.86, "Ga": -1.0}, "charges_of_unlike_sites_e": {"Ga1": -0.49, "Ga2": -1.31, "Ga3": -1.19}, "mean_basin_volumes_Å3": {"Sr": 22.1, "Ni": 22.0, "Ga": 33.0}}, "structure": {"cell": {"a": 12.025, "b": 4.317, "c": 15.399, "beta": 110.54}, "sites": [["Sr", "4i", 0.0165, 0, 0.3908], ["Sr", "4i", 0.1073, 0, 0.9194], ["Sr", "4i", 0.2468, 0, 0.2369], ["Ni", "4i", 0.2743, 0, 0.6066], ["Ga", "4i", 0.3047, 0, 0.4575], ["Ga", "4i", 0.3993, 0, 0.9216], ["Ga", "4i", 0.4473, 0, 0.754]], "relaxed_in": "r²SCAN", "starting_structure": "a guess, made by putting other elements into a known structure and scaling its cell"}, "ground_state": {"method": "r²SCAN", "program": "our DFT code", "energy_above_hull_meV_per_atom": 72, "magnetic_order": "none"}, "notes_on_the_results": {"notes": ["The remaining notes are on the crystal's structure and ground state.", "The crystal's relaxation moved far from the starting structure."]}, "run_times": {"this_property": ["Our DFT code, r²SCAN single point with Bader charges (14 atoms, 288 k-points): 26 s on 16 vCPUs (AMD EPYC)."]}}